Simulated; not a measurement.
{"material": "Fm-3m PtSn₂(111) on Cmce Bi₂TeO₆(010)", "family": "metals on semiconductors and insulators", "design": {"substrate": "Bi2TeO6", "film": "PtSn2", "fit": 1}, "method": "One abrupt interface between two stoichiometric slabs in vacuum, at 0 K, with the film strained to the substrate. Indices are on the axes of each space group's standard setting. Each crystal was relaxed beforehand in r²SCAN+rVV10 in VASP. The learned potential PET-MAD ranked its faces and endings, and with D3 chose the arrangement, and but for magnetic metals and some other magnets set the film's thinning and inner displacements and each slab's far face, which DFT holds as they are. r²SCAN+rVV10 in our DFT code (PAW, 480 eV, dipole correction) relaxed up to 6 Å on each side of the interface, and the same atoms of each slab alone, for up to three pairs of endings. The values are those of the pair with the highest work of separation less the cost of its two cuts, which is the potential's less what the bare slabs gain in DFT. Band edges are those of the unstrained bulk crystals in HSE06, plus any spin–orbit shift from r²SCAN in VASP, lined up by the atoms' potentials in each slab's middle, and followed to the interface along any field there.", "check_against_measurements": {"summary": "The barriers were compared with published measurements on 249 pairs, whatever face was measured and with a pair's two barriers related by its measured gap, and were 0.45 eV off for electrons and 0.53 for holes (root mean square), with the largest misses on wide gaps. Their differences between two substrates under one metal beat predicting none, though for electrons only narrowly without the gaps of over 5 eV, but those between two metals on one substrate didn't: they were 0.44 eV off against 0.38, though 70% of those measured at 0.2 eV or more had the right sign. The works were compared with those of 62 pairs, mostly from liquid drops on ceramics or glass and then raised by 28% (the median by which the solid metals' calculated surface energies exceed their liquids' measured surface tensions), and were 0.76 J/m² too high on average, most of all on nitrides, SiC and diamond, and their differences were worse than predicting none (1.04 against 0.54 J/m²). The dipole is unchecked. Where two metals' barriers were calculated to differ by 0.65 eV or more, the measured difference was typically a third of that, so a ranking of metals is the calculation's, and may not hold in real contacts. The 25 electron barriers that were calculated at 0.6 eV or less, with 1.5 eV or more for holes, were 0.5 eV too low on average. About a fifth of the library was added after this comparison: most of its magnets, ordered alloys and semimetals, every crystal of over 24 atoms, and those with Pr, Nd or a noble gas. Eleven electron barriers with those metals, seven of them Cr's, were then 0.77 eV off, or 0.43 without Cr on BN, which was 2.2 eV too low. Three more were stopped unfinished.", "properties": {"electron barrier": {"bar": "missed, with an error in a change of substrate of 0.63 eV, against a bar of 0.40 and 1.31 for predicting no change", "least_change_taken_as_resolved": "0.65 eV"}, "hole barrier": {"bar": "missed, with an error in a change of substrate of 0.80 eV, against a bar of 0.40 and 1.71 for predicting no change", "least_change_taken_as_resolved": "0.8 eV"}}, "failed": {"a barrier's change between two metals on one substrate": "an error of 0.44 eV, against a bar of 0.40 and 0.38 for predicting no change", "work of separation": "an error in a change of 1.04 J/m², against a bar of 0.45 and 0.54 for predicting no change"}}, "known_limit": "Against measurements of liquid metals on crystals with a gap, this method's works of separation did worse than predicting no change. They are those of ideal, clean faces, and can be many times the measured ones, above all on diamond, SiC and nitrides. Our DFT code often warns that a k-mesh, which is shifted off Γ, lacks the crystal's symmetry. For 107 bulk crystals with that warning, the HSE06 gaps were within 0.1 eV of VASP's. Its effect on the slabs is untested.", "warnings": ["Nothing tests how far the two crystals would react in time, or whether this interface could be grown. Other faces, endings or oxygen contents can give very different values."], "caution": "Some of these results are doubtful; see the notes after them.", "substrate": {"formula": "Bi2TeO6", "space_group": "Cmce", "lattice_lengths_A": [5.362, 16.491, 5.373], "face": "(010)", "cells_in_the_ending": 1, "outer_planes_before_relaxing": "O₂, Bi₂ at 1.3 Å, O₂ at 2.3 Å (the cut goes through a plane of O₄, and leaves it partly filled, with O₂)", "on_the_relaxed_bare_face": "each element's outermost atom lies at a depth of 0.0 Å for O, 0.7 Å for Bi and 4.3 Å for Te", "hse06_gap_eV": 2.97, "r2scan_rvv10_gap_without_spin_orbit_coupling_eV": 2.15, "spin_orbit_coupling_included": true, "bare_ionisation_energy_eV": 7.69, "bare_electron_affinity_eV": 4.72}, "film": {"formula": "PtSn2", "space_group": "Fm-3m", "lattice_lengths_A": [6.455, 6.455, 6.455], "face": "(111)", "cells_in_the_ending": 1, "outer_planes_before_relaxing": "Sn, Pt at 0.9 Å, Sn at 1.9 Å", "on_the_relaxed_bare_face": "each element's outermost atom lies at a depth of 0.0 Å for Sn and 1.1 Å for Pt", "note": "The lattice lengths are the unstrained crystal's, and the bare levels the strained film's.", "bare_work_function_eV": 4.3}, "fit": "5 cells of PtSn₂(111) on 3 of Bi₂TeO₆(010), with [1-21] along [10-1], in 86.4 Å² and 222 atoms; the film is strained by −0.2% and −4.0% in the plane and +3.0% along its normal", "values": {"electron_barrier_eV": 0.4, "hole_barrier_eV": 2.56, "work_of_separation_J_per_m2": 1.18, "shortest_distance_across_A": 2.09, "interface_dipole_eV": -0.83}, "standard_errors": {}, "definitions": {"electron_barrier_eV": "The substrate's conduction edge less the Fermi level.", "hole_barrier_eV": "The Fermi level less the substrate's valence edge.", "work_of_separation_J_per_m2": "The energy to part the interface into two relaxed slabs, with the film still strained.", "shortest_distance_across_A": "The shortest distance between an atom of the substrate and one of the film.", "interface_dipole_eV": "How far joining raises the film's levels against the substrate's, from where a common vacuum level puts them."}, "search": ["the learned potential PET-MAD, with D3's dispersion, relaxed 32 placings, and has a work of separation of 1.19 J/m² for this one", "Bi₂TeO₆ ends, before relaxing and in one cell of its face, in O₂, Bi₂ at 1.3 Å, O₂ at 2.3 Å (the cut goes through a plane of O₄, and leaves it partly filled, with O₂)", "PtSn₂ ends, before relaxing and in one cell of its face, in Sn, Pt at 0.9 Å, Sn at 1.9 Å"], "other_endings": [], "bonding": "shortest distance across 2.09 Å (Sn–O, the film's atom first); contacts within 1.17 times their covalent radii and 0.7 Å of both atoms' shortest: Sn–O 5.8 per nm² at 2.09–2.19 Å", "structure": {"cell_A": [[5.362, 5.373, 0.0], [-10.724, 5.373, 0.0], [0.0, 0.0, 53.76]], "symbols": "O O Bi Bi O O O O Te Te O O O O Bi Bi O O O O Bi Bi O O O O Te Te O O O O Bi Bi O O O O Bi Bi O O O O Te Te O O O O Bi Bi O O O O Bi Bi O O O O Te Te O O O O Bi Bi O O O O Bi Bi O O O O Te Te O O O O Bi Bi O O O O Bi Bi O O O O Te Te O O O O Bi Bi O O O O Bi Bi O O O O Te Te O O O O Bi Bi O O O O Bi Bi O O O O Te Te O O O O Bi Bi O O O O Bi Bi O O O O Te Te O O O O Bi Bi O O Sn Pt Sn Sn Pt Sn Sn Pt Sn Sn Pt Sn Sn Pt Sn Sn Pt Sn Sn Pt Sn Sn Pt Sn Sn Pt Sn Sn Pt Sn Sn Pt Sn Sn Pt Sn Sn Pt Sn Sn Pt Sn Sn Pt Sn Sn Pt Sn Sn Pt Sn Sn Pt Sn Sn Pt Sn Sn Pt Sn", "substrate_atoms": 162, "positions_from_the_learned_potential_A": [[-1.41, 7.09, 6.78], [-4.09, 6.35, 6.78], [-2.46, 5.68, 7.83], [-5.14, 7.75, 7.84], [-2.83, 7.49, 9.1], [-0.15, 5.94, 9.1], [-6.5, 3.77, 10.42], [-3.82, 9.66, 10.42], [-2.72, 8.05, 10.91], [-0.04, 5.38, 10.91], [-4.3, 6.96, 11.37], [-1.62, 6.47, 11.38], [-2.68, 8.45, 12.75], [-5.36, 4.98, 12.75], [-8.04, 5.32, 13.76], [-5.36, 2.74, 13.76], [-4.02, 9.4, 15.03], [-6.7, 4.03, 15.03], [-4.02, 6.72, 15.07], [-1.34, 6.72, 15.07], [-5.36, 5.43, 16.34], [-2.68, 8.01, 16.34], [-0.0, 7.67, 17.35], [-2.68, 5.77, 17.35], [-4.02, 9.4, 18.73], [-6.7, 4.03, 18.73], [-0.0, 8.06, 19.17], [-2.68, 5.37, 19.17], [-1.34, 6.72, 19.61], [-4.02, 6.72, 19.61], [-5.36, 3.08, 20.99], [-8.04, 4.98, 20.99], [-5.36, 5.32, 22.01], [-2.68, 8.11, 22.01], [-6.7, 4.03, 23.28], [-4.02, 9.4, 23.28], [-1.34, 6.72, 23.31], [-4.02, 6.72, 23.31], [-2.68, 5.43, 24.58], [-5.36, 8.01, 24.58], [-2.68, 7.67, 25.6], [-0.0, 5.77, 25.6], [-6.3, 3.64, 27.12], [-3.67, 9.68, 27.07], [-2.66, 8.05, 27.42], [-5.29, 5.33, 27.44], [-4.21, 6.96, 27.94], [-1.57, 6.44, 27.94], [-2.49, 8.58, 29.3], [-5.16, 10.08, 29.31], [-8.3, 5.12, 30.33], [-5.7, 2.94, 30.22], [-4.12, 9.39, 31.71], [-6.75, 4.19, 31.5], [-6.77, 7.09, 6.78], [-9.45, 6.35, 6.78], [-7.82, 5.68, 7.83], [0.22, 2.38, 7.84], [-8.2, 7.49, 9.1], [-5.51, 5.94, 9.1], [-6.5, 9.15, 10.42], [1.54, 4.29, 10.42], [2.64, 2.68, 10.91], [-5.4, 5.38, 10.91], [1.06, 1.59, 11.37], [-6.98, 6.47, 11.38], [2.68, 3.08, 12.75], [-5.36, 10.35, 12.75], [2.68, 5.32, 13.76], [-5.36, 8.11, 13.76], [1.34, 4.03, 15.03], [4.02, 4.03, 15.03], [-9.38, 6.72, 15.07], [-6.7, 6.72, 15.07], [0.0, 0.05, 16.34], [-8.04, 8.01, 16.34], [-5.36, 7.67, 17.35], [-8.04, 5.77, 17.35], [1.34, 4.03, 18.73], [-6.7, 9.4, 18.73], [-5.36, 8.06, 19.17], [-8.04, 5.37, 19.17], [-6.7, 6.72, 19.61], [1.34, 1.34, 19.61], [-5.36, 8.45, 20.99], [2.68, 4.98, 20.99], [-5.36, 10.69, 22.01], [2.68, 2.74, 22.01], [4.02, 4.03, 23.28], [1.34, 4.03, 23.28], [-6.7, 6.72, 23.31], [-9.38, 6.72, 23.31], [-8.04, 5.43, 24.58], [0.0, 2.63, 24.58], [-8.04, 7.67, 25.6], [-5.36, 5.77, 25.6], [-6.35, 9.16, 26.99], [1.62, 4.38, 27.09], [-8.01, 8.05, 27.44], [-5.34, 10.72, 27.45], [1.02, 1.5, 28.01], [-6.84, 6.22, 28.04], [2.64, 3.97, 29.84], [0.07, 5.01, 29.35], [2.32, 5.99, 30.34], [-6.13, 8.9, 30.88], [1.21, 4.83, 31.87], [4.1, 5.57, 31.56], [-1.41, 1.72, 6.78], [1.27, 6.35, 6.78], [2.91, 5.68, 7.83], [0.22, 7.75, 7.84], [-2.83, 2.12, 9.1], [-0.15, 0.56, 9.1], [-1.14, 3.77, 10.42], [-3.82, 4.29, 10.42], [-2.72, 2.68, 10.91], [5.32, 5.38, 10.91], [1.06, 6.96, 11.37], [-1.62, 1.1, 11.38], [-2.68, 3.08, 12.75], [-0.0, 4.98, 12.75], [-2.68, 5.32, 13.76], [-0.0, 2.74, 13.76], [-4.02, 4.03, 15.03], [-1.34, 4.03, 15.03], [1.34, 6.72, 15.07], [-1.34, 1.34, 15.07], [0.0, 5.43, 16.34], [-2.68, 2.63, 16.34], [-0.0, 2.29, 17.35], [2.68, 5.77, 17.35], [-4.02, 4.03, 18.73], [-1.34, 4.03, 18.73], [-0.0, 2.69, 19.17], [2.68, 5.37, 19.17], [-1.34, 1.34, 19.61], [1.34, 6.72, 19.61], [-0.0, 3.08, 20.99], [-2.68, 4.98, 20.99], [-0.0, 5.32, 22.01], [-2.68, 2.74, 22.01], [-1.34, 4.03, 23.28], [-4.02, 4.03, 23.28], [-1.34, 1.34, 23.31], [1.34, 6.72, 23.31], [2.68, 5.43, 24.58], [0.0, 8.01, 24.58], [-2.68, 2.29, 25.6], [-0.0, 0.39, 25.6], [-0.99, 3.74, 27.07], [-3.65, 4.31, 27.03], [-2.6, 2.68, 27.42], [0.04, 5.39, 27.43], [1.12, 7.04, 27.96], [-1.66, 1.01, 27.97], [-2.39, 3.17, 29.3], [-4.97, 4.73, 29.29], [-2.78, 4.95, 30.39], [0.46, 3.25, 30.58], [-4.04, 3.65, 31.53], [-1.27, 4.06, 31.69], [-2.11, 3.36, 46.98], [1.46, 6.93, 45.85], [-4.64, 4.04, 45.01], [1.47, 6.95, 43.12], [-4.62, 4.07, 42.14], [-2.13, 3.33, 41.14], [-4.6, 4.08, 39.3], [-2.13, 3.36, 38.3], [1.45, 6.91, 37.32], [-2.1, 3.43, 35.44], [1.47, 6.94, 34.56], [-4.59, 4.06, 33.51], [-5.33, 6.59, 46.98], [-7.12, 4.78, 45.85], [-7.86, 7.27, 45.01], [-7.11, 4.8, 43.12], [-7.84, 7.29, 42.14], [-5.35, 6.56, 41.14], [-7.82, 7.31, 39.3], [-5.33, 6.58, 38.33], [-7.11, 4.76, 37.36], [-5.29, 6.63, 35.45], [-7.07, 4.81, 34.63], [-7.87, 7.26, 33.41], [-1.04, 7.66, 46.98], [-2.83, 5.86, 45.85], [-3.57, 8.34, 45.01], [-2.82, 5.87, 43.12], [-3.55, 8.36, 42.14], [-1.06, 7.63, 41.14], [-3.53, 8.38, 39.3], [-1.04, 7.64, 38.33], [-2.85, 5.86, 37.28], [-1.0, 7.66, 35.47], [-2.82, 5.93, 34.41], [-3.51, 8.5, 33.51], [2.18, 4.44, 46.98], [0.38, 2.63, 45.85], [-0.35, 5.12, 45.01], [0.4, 2.65, 43.12], [-0.33, 5.14, 42.14], [2.16, 4.41, 41.14], [-0.31, 5.16, 39.3], [2.17, 4.42, 38.31], [0.36, 2.62, 37.33], [2.17, 4.41, 35.44], [0.37, 2.62, 34.55], [-0.3, 5.04, 33.35], [-9.62, 5.51, 46.98], [-6.05, 9.08, 45.85], [-1.43, 0.82, 45.01], [-6.04, 9.1, 43.12], [-1.4, 0.84, 42.14], [-9.64, 5.48, 41.14], [-1.39, 0.86, 39.3], [-9.61, 5.5, 38.32], [-6.07, 9.07, 37.34], [-9.57, 5.53, 35.47], [-6.05, 9.07, 34.6], [-1.39, 0.78, 33.59]], "relaxed_positions_A": [[-1.41, 7.09, 6.78], [-4.09, 6.35, 6.78], [-2.46, 5.68, 7.83], [-5.14, 7.75, 7.84], [-2.83, 7.49, 9.1], [-0.15, 5.94, 9.1], [-6.5, 3.77, 10.42], [-3.82, 9.66, 10.42], [-2.72, 8.05, 10.91], [-0.04, 5.38, 10.91], [-4.3, 6.96, 11.37], [-1.62, 6.47, 11.38], [-2.68, 8.45, 12.75], [-5.36, 4.98, 12.75], [-8.04, 5.32, 13.76], [-5.36, 2.74, 13.76], [-4.02, 9.4, 15.03], [-6.7, 4.03, 15.03], [-4.02, 6.72, 15.07], [-1.34, 6.72, 15.07], [-5.36, 5.43, 16.34], [-2.68, 8.01, 16.34], [0.0, 7.67, 17.35], [-2.68, 5.77, 17.35], [-4.02, 9.4, 18.73], [-6.7, 4.03, 18.73], [0.0, 8.06, 19.17], [-2.68, 5.37, 19.17], [-1.34, 6.72, 19.61], [-4.02, 6.72, 19.61], [-5.36, 3.08, 20.99], [-8.04, 4.98, 20.99], [-5.36, 5.32, 22.01], [-2.68, 8.11, 22.01], [-6.7, 4.03, 23.28], [-4.02, 9.4, 23.28], [-1.34, 6.72, 23.31], [-4.02, 6.72, 23.31], [-2.68, 5.43, 24.58], [-5.36, 8.01, 24.58], [-2.68, 7.67, 25.6], [0.0, 5.77, 25.6], [-6.33, 3.66, 27.07], [-3.71, 9.64, 27.03], [-2.66, 8.05, 27.42], [-5.29, 5.33, 27.43], [-4.19, 6.93, 27.9], [-1.56, 6.45, 27.91], [-2.5, 8.59, 29.25], [-5.18, 10.1, 29.27], [-8.3, 5.16, 30.36], [-5.72, 2.96, 30.2], [-4.16, 9.41, 31.69], [-6.79, 4.17, 31.48], [-6.77, 7.09, 6.78], [-9.45, 6.35, 6.78], [-7.82, 5.68, 7.83], [0.22, 2.38, 7.84], [-8.2, 7.49, 9.1], [-5.51, 5.94, 9.1], [-6.5, 9.15, 10.42], [1.54, 4.29, 10.42], [2.64, 2.68, 10.91], [-5.4, 5.38, 10.91], [1.06, 1.59, 11.37], [-6.98, 6.47, 11.38], [2.68, 3.08, 12.75], [-5.36, 10.35, 12.75], [2.68, 5.32, 13.76], [-5.36, 8.11, 13.76], [1.34, 4.03, 15.03], [4.02, 4.03, 15.03], [-9.38, 6.72, 15.07], [-6.7, 6.72, 15.07], [0.0, 0.05, 16.34], [-8.04, 8.01, 16.34], [-5.36, 7.67, 17.35], [-8.04, 5.77, 17.35], [1.34, 4.03, 18.73], [-6.7, 9.4, 18.73], [-5.36, 8.06, 19.17], [-8.04, 5.37, 19.17], [-6.7, 6.72, 19.61], [1.34, 1.34, 19.61], [-5.36, 8.45, 20.99], [2.68, 4.98, 20.99], [-5.36, 10.69, 22.01], [2.68, 2.74, 22.01], [4.02, 4.03, 23.28], [1.34, 4.03, 23.28], [-6.7, 6.72, 23.31], [-9.38, 6.72, 23.31], [-8.04, 5.43, 24.58], [0.0, 2.63, 24.58], [-8.04, 7.67, 25.6], [-5.36, 5.77, 25.6], [-6.39, 9.2, 26.95], [1.58, 4.34, 27.03], [-8.0, 8.06, 27.44], [-5.34, 10.72, 27.44], [1.05, 1.47, 27.97], [-6.83, 6.24, 27.98], [2.62, 4.05, 29.81], [0.03, 4.99, 29.31], [2.29, 6.03, 30.41], [-6.15, 8.92, 30.83], [1.19, 4.8, 31.86], [4.1, 5.57, 31.53], [-1.41, 1.72, 6.78], [1.27, 6.35, 6.78], [2.91, 5.68, 7.83], [0.22, 7.75, 7.84], [-2.83, 2.12, 9.1], [-0.15, 0.56, 9.1], [-1.14, 3.77, 10.42], [-3.82, 4.29, 10.42], [-2.72, 2.68, 10.91], [5.32, 5.38, 10.91], [1.06, 6.96, 11.37], [-1.62, 1.1, 11.38], [-2.68, 3.08, 12.75], [0.0, 4.98, 12.75], [-2.68, 5.32, 13.76], [0.0, 2.74, 13.76], [-4.02, 4.03, 15.03], [-1.34, 4.03, 15.03], [1.34, 6.72, 15.07], [-1.34, 1.34, 15.07], [0.0, 5.43, 16.34], [-2.68, 2.63, 16.34], [0.0, 2.29, 17.35], [2.68, 5.77, 17.35], [-4.02, 4.03, 18.73], [-1.34, 4.03, 18.73], [0.0, 2.69, 19.17], [2.68, 5.37, 19.17], [-1.34, 1.34, 19.61], [1.34, 6.72, 19.61], [0.0, 3.08, 20.99], [-2.68, 4.98, 20.99], [0.0, 5.32, 22.01], [-2.68, 2.74, 22.01], [-1.34, 4.03, 23.28], [-4.02, 4.03, 23.28], [-1.34, 1.34, 23.31], [1.34, 6.72, 23.31], [2.68, 5.43, 24.58], [0.0, 8.01, 24.58], [-2.68, 2.29, 25.6], [0.0, 0.39, 25.6], [-1.03, 3.76, 27.05], [-3.69, 4.27, 26.99], [-2.61, 2.68, 27.42], [0.03, 5.39, 27.42], [1.12, 7.02, 27.93], [-1.63, 1.03, 27.93], [-2.44, 3.16, 29.26], [-4.99, 4.73, 29.25], [-2.74, 4.94, 30.4], [0.5, 3.23, 30.56], [-4.07, 3.7, 31.51], [-1.26, 3.98, 31.63], [-2.12, 3.38, 47.01], [1.45, 6.95, 45.88], [-4.65, 4.06, 45.04], [1.46, 6.96, 43.15], [-4.63, 4.08, 42.17], [-2.14, 3.35, 41.17], [-4.62, 4.1, 39.33], [-2.14, 3.37, 38.35], [1.43, 6.91, 37.32], [-2.13, 3.4, 35.48], [1.43, 6.91, 34.57], [-4.6, 4.02, 33.5], [-5.34, 6.6, 47.01], [-7.13, 4.8, 45.88], [-7.87, 7.28, 45.04], [-7.12, 4.81, 43.15], [-7.85, 7.3, 42.17], [-5.36, 6.57, 41.17], [-7.83, 7.32, 39.33], [-5.34, 6.58, 38.36], [-7.12, 4.75, 37.36], [-5.32, 6.61, 35.47], [-7.12, 4.79, 34.66], [-7.92, 7.23, 33.38], [-1.05, 7.68, 47.01], [-2.84, 5.87, 45.88], [-3.58, 8.35, 45.04], [-2.83, 5.89, 43.15], [-3.56, 8.38, 42.17], [-1.07, 7.64, 41.17], [-3.54, 8.4, 39.33], [-1.06, 7.65, 38.38], [-2.86, 5.86, 37.28], [-1.03, 7.65, 35.49], [-2.84, 5.88, 34.45], [-3.55, 8.47, 33.48], [2.17, 4.45, 47.01], [0.37, 2.65, 45.88], [-0.36, 5.13, 45.04], [0.39, 2.66, 43.15], [-0.34, 5.15, 42.17], [2.15, 4.42, 41.17], [-0.33, 5.17, 39.33], [2.15, 4.43, 38.36], [0.34, 2.62, 37.36], [2.15, 4.4, 35.48], [0.34, 2.59, 34.61], [-0.34, 4.98, 33.35], [-9.63, 5.53, 47.01], [-6.06, 9.1, 45.88], [-1.44, 0.83, 45.04], [-6.05, 9.11, 43.15], [-1.41, 0.86, 42.17], [-9.65, 5.5, 41.17], [-1.4, 0.87, 39.33], [-9.62, 5.5, 38.36], [-6.09, 9.06, 37.35], [-9.6, 5.51, 35.51], [-6.09, 9.05, 34.61], [-1.42, 0.76, 33.58]], "largest_force_eV_per_A": 0.145}, "notes_on_the_results": {"warnings": ["The slab of Bi₂TeO₆ carries a field, by which its levels are put 0.13 eV lower at the interface than in its middle. The values are less sure for that.", "Bi₂TeO₆'s bare levels, and so the dipole, are those of its partly filled plane, and may be far from a real surface's. So may the line-up, where the crystals hardly bond.", "The joined cell has rearranged, moving an atom of O in Bi₂TeO₆ by 1.5 Å, and another search could end elsewhere.", "Alone, the slab of Bi₂TeO₆ has rearranged, moving an atom of O by 2.1 Å, much as in the joined cell. Its bare levels are that slab's, and the work is measured against it."]}, "run_times": ["structure search with the learned potential PET-MAD and D3 (222 atoms): 1,008 s on 16 vCPUs (AMD EPYC).", "r²SCAN+rVV10 potentials and edges of a bulk crystal in our DFT code (18 atoms): 8 s on 16 vCPUs (AMD EPYC).", "HSE06 band edges of a bulk crystal in our DFT code (18 atoms): 26 s on 16 vCPUs (Intel Xeon).", "r²SCAN+rVV10 relaxation of a slab in our DFT code, 3 runs (60 to 222 atoms): 59 to 1,229 s each on 16 vCPUs (AMD EPYC).", "r²SCAN+rVV10 single point of a slab in our DFT code (222 atoms): 489 s on 60 vCPUs (Intel Xeon).", "r²SCAN+rVV10 single point of a slab in our DFT code, 2 runs (60 to 162 atoms): 83 to 265 s each on 16 vCPUs (AMD EPYC)."]}